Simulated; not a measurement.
{"property": "how strain changes a point defect's energies", "host": "SiGe ordered as zinc blende", "formula": "SiGe", "defect": "Fe on a site of Si", "symbol": "Fe_Si", "method": "Plane-wave PAW DFT, in a supercell of 256 sites with one k-point away from Γ, Gaussian smearing of 0.01 eV and no symmetry, at 0 K and without vibrations, dispersion or spin–orbit coupling. Each charge starts from its own lowest site, structure and spin, which a search of many sites, rebonded shapes and random moves had found in r²SCAN and HSE06, without strain. Other low shapes or spins were tried again here, and any that came lower was taken. HSE06 relaxed the atoms to 0.005 eV/Å without strain, and to 0.01 at each strain of the series. DD-r²SCAN and r²SCAN each moved the atoms again, without strain. Each method has its own lattice and elastic constants, and its cutoff's middle is 390 eV in HSE06, 570 eV in DD-r²SCAN and 570 eV in r²SCAN. DD-r²SCAN is a dielectric-dependent global hybrid on r²SCAN, whose 7.7% of exact exchange is the inverse of r²SCAN's optical permittivity. G₀W₀ gives only the slope of the host's gap, on r²SCAN's orbitals and lattice and among 6×6×6 k-points. Each relaxed cell was searched for lower electronic states, with an open shell's net spin held. A strained one starts from the unstrained structure and magnetic order, so another form may come lower under strain. Dipoles come from the stress less the perfect supercell's, averaged over the defect's own symmetry. Charged formation energies have Kumagai and Oba's correction, with r²SCAN's static permittivity and its slope in the strain. Their dipoles take the band edge's own slope, in place of the program's estimated offset.", "known_error": "Against measurements, and as a share of their mean size, HSE06 missed the volumes of 12 dopants in Si, Ge, GaAs and diamond by 20% on average, the pressure shifts of 16 levels in Si, Ge, GaAs and InP by 19%, and the traceless dipoles of 6 defects in Si and diamond by 26%, with every clear sign right. Most of those levels' shifts are largely the band's own. No other host was checked, and so no oxide or nitride.", "definitions": "Strain and stress are positive in tension. The conventional cell's a lies along x and its b in the plane of x and y, and tensors are listed as xx, yy, zz, yz, xz and xy. The elastic dipole is minus the formation energy's slope in the strain, with the atoms' chemical potentials fixed. The relaxation volume is that energy's slope in the pressure, where 1 Å³ is 6.24 meV/GPa. It's the crystal's change of volume at a fixed number of sites. An atom's listed neighbours are only its nearest, and may leave out bonds that are over about a tenth longer. A charged defect's values depend on where its electrons go, and have the Fermi level tied to the valence band's top unless they name the conduction band. Where a strain splits either edge, dipoles and slopes take its mean, while the series takes the highest valence state and the lowest conduction one. Under biaxial strain the crystal is a film on the named plane with a free face, and under uniaxial stress a bar along the named direction with free sides, both by linear elasticity. Planes or directions that are alike in HSE06 are listed apart where another method tells them apart. They may be alike only by chance. Otherwise that method's state has less symmetry, or a slight distortion was averaged away in HSE06, and then which of them is singled out is arbitrary. Slopes are for the printed orientation under each equivalent plane or direction. The series takes at each sign the one that lowers the energy most, as if the defect could turn. Each charge is oriented and turned by itself, so the difference of two charges' printed slopes needn't be a level's.", "notes": ["At the charge 0: Another spin lay close in the search, so the spin is uncertain.", "In r²SCAN the dipole of the charge 0 has other axes than in HSE06, so that state has turned or taken another distortion.", "At a biaxial strain of -1% in HSE06, the charge 0 may have changed its form, as its energy is 17 meV lower than the stresses account for.", "At a biaxial strain of +1% in HSE06, the charge 0 may have changed its form, as its energy is 25 meV lower than the stresses account for.", "In DD-r²SCAN the dipole of the charge -2 has other axes than in HSE06, so that state has turned or taken another distortion.", "At some strains the program doubted the state or energy of the charge -2 (changed_orbitals).", "The series has no value for the charge -2 at any strain, since its run didn't start in the same electronic state."], "host_crystal": {"space_group": "F-43m", "a_b_c_Å": {"HSE06": [5.551, 5.551, 5.551], "DD-r²SCAN": [5.538, 5.538, 5.538], "r²SCAN": [5.547, 5.547, 5.547]}, "volume_per_atom_Å3": {"HSE06": 21.38, "DD-r²SCAN": 21.24, "r²SCAN": 21.33}, "bulk_modulus_GPa": {"HSE06": 85, "DD-r²SCAN": 87, "r²SCAN": 84}, "elastic_constants_in_HSE06_GPa": {"C11": 150, "C12": 53, "C44": 76}, "band_gap_eV": {"HSE06": 1.1, "DD-r²SCAN": 1.08, "r²SCAN": 0.77}, "gap_under_pressure_meV_per_GPa": {"HSE06": -17.6, "DD-r²SCAN": -16.5, "r²SCAN": -17.6, "G₀W₀": -11.4}, "dipole_to_add_per_unit_charge_for_the_conduction_band_in_HSE06_eV": [-1.5, -1.5, -1.5, 0.0, 0.0, 0.0]}, "states": [{"charge": 0, "net_spin_μB": 4, "structure_in_HSE06": {"point_group_within_0.04_Å": "3m", "in_words": "One Fe has 4 Ge at 2.43 to 2.49 Å, and lies on a site of Si, which in the perfect crystal has 4 neighbours at a mean 2.40 Å. The largest moments, in μB, are 3.60 on Fe and 0.10 on Ge.", "nearest_atoms_Å": ["Fe 0.00 0.00 0.00", "Ge 1.37 1.46 1.37", "Ge 1.37 -1.37 -1.46", "Ge -1.46 -1.37 1.37", "Ge -1.44 1.44 -1.44"]}, "Bader_charges_and_volumes_in_HSE06": "Fe +0.48 e and 17.2 Å³; the perfect host's Ge -0.29 e and 23.2 Å³; the perfect host's Si +0.29 e and 19.6 Å³", "elastic_dipole_eV": {"HSE06": [1.8, 1.8, 1.8, 2.6, -2.6, 2.6], "DD-r²SCAN": [1.4, 1.4, 1.4, 2.6, -2.6, 2.6], "r²SCAN": [-3.1, 3.0, 3.0, 0.0, 0.0, 0.0]}, "relaxation_volume_Å3": {"HSE06": 3.4, "DD-r²SCAN": 2.6, "r²SCAN": 1.9}, "slopes_of_the_formation_energy": {"meV_per_%_of_biaxial_strain": {"(0 0 1), (0 1 0)": {"HSE06": -24, "DD-r²SCAN": -19, "r²SCAN": 22}, "(1 0 0)": {"HSE06": -24, "DD-r²SCAN": -19, "r²SCAN": -82}}, "meV_per_%_of_strain_under_uniaxial_stress": {"[1 1 0], [1 0 -1]": {"HSE06": -38, "DD-r²SCAN": -36, "r²SCAN": 10}, "[1 -1 0], [1 0 1]": {"HSE06": 15, "DD-r²SCAN": 18, "r²SCAN": 10}, "[0 1 1]": {"HSE06": -38, "DD-r²SCAN": -36, "r²SCAN": -39}, "[0 1 -1]": {"HSE06": 15, "DD-r²SCAN": 18, "r²SCAN": -39}}}}, {"charge": -1, "net_spin_μB": 5, "structure_in_HSE06": {"point_group_within_0.04_Å": "-43m", "in_words": "One Fe has 4 Ge at 2.43 Å, and lies on a site of Si, which in the perfect crystal has 4 neighbours at a mean 2.40 Å. The largest moments, in μB, are 3.78 on Fe, 0.12 on Ge, 0.12 on Ge and 0.12 on Ge.", "nearest_atoms_Å": ["Fe 0.00 0.00 0.00", "Ge 1.40 -1.40 -1.40", "Ge -1.40 1.40 -1.40", "Ge -1.40 -1.40 1.41", "Ge 1.40 1.40 1.40"]}, "Bader_charges_and_volumes_in_HSE06": "Fe +0.55 e and 16.7 Å³", "elastic_dipole_eV": {"HSE06": [2.1, 2.1, 2.1, 0.0, 0.0, 0.0], "DD-r²SCAN": [1.8, 1.8, 1.8, 0.0, 0.0, 0.0], "r²SCAN": [1.5, 1.5, 1.5, 0.0, 0.0, 0.0]}, "relaxation_volume_Å3": {"HSE06": 4.0, "DD-r²SCAN": 3.3, "r²SCAN": 2.8}, "relaxation_volume_with_the_Fermi_level_at_the_conduction_band_Å3": {"HSE06": 6.8, "DD-r²SCAN": 6.0, "r²SCAN": 5.6}, "slopes_of_the_formation_energy": {"meV_per_%_of_biaxial_strain": {"(0 0 1), (0 1 0), (1 0 0)": {"HSE06": -27, "DD-r²SCAN": -23, "r²SCAN": -19}}, "meV_per_%_of_strain_under_uniaxial_stress": {"[1 1 0], [1 -1 0], [1 0 -1], [0 1 1], [0 1 -1], [1 0 1]": {"HSE06": -13, "DD-r²SCAN": -11, "r²SCAN": -9}}}}, {"charge": -2, "net_spin_μB": 4, "structure_in_HSE06": {"point_group_within_0.04_Å": "-42m", "in_words": "One Fe has 4 Ge at 2.41 Å, and lies on a site of Si, which in the perfect crystal has 4 neighbours at a mean 2.40 Å. The largest moments, in μB, are 3.45 on Fe.", "nearest_atoms_Å": ["Fe 0.00 0.00 0.00", "Ge 1.40 -1.39 -1.39", "Ge -1.40 1.39 -1.39", "Ge -1.40 -1.39 1.39", "Ge 1.40 1.39 1.39"]}, "Bader_charges_and_volumes_in_HSE06": "Fe +0.53 e and 16.4 Å³", "elastic_dipole_eV": {"HSE06": [3.7, 2.5, 2.5, 0.0, 0.0, 0.0], "DD-r²SCAN": [1.5, 3.3, 1.5, 0.0, 0.0, 0.0], "r²SCAN": [2.7, 0.8, 0.8, 0.0, 0.0, 0.0]}, "relaxation_volume_Å3": {"HSE06": 5.4, "DD-r²SCAN": 3.9, "r²SCAN": 2.7}, "relaxation_volume_with_the_Fermi_level_at_the_conduction_band_Å3": {"HSE06": 11.0, "DD-r²SCAN": 9.2, "r²SCAN": 8.3}, "slopes_of_the_formation_energy": {"meV_per_%_of_biaxial_strain": {"(0 0 1)": {"HSE06": -44, "DD-r²SCAN": -37, "r²SCAN": -30}, "(0 1 0)": {"HSE06": -44, "DD-r²SCAN": -7, "r²SCAN": -30}, "(1 0 0)": {"HSE06": -23, "DD-r²SCAN": -37, "r²SCAN": 4}}, "meV_per_%_of_strain_under_uniaxial_stress": {"[1 1 0], [1 -1 0]": {"HSE06": -21, "DD-r²SCAN": -18, "r²SCAN": -14}, "[1 0 -1], [1 0 1]": {"HSE06": -21, "DD-r²SCAN": -4, "r²SCAN": -14}, "[0 1 1], [0 1 -1]": {"HSE06": -11, "DD-r²SCAN": -18, "r²SCAN": 2}}}}], "levels": [{"transition": "(0/-1)", "above_the_valence_band_eV": {"HSE06": 0.19, "DD-r²SCAN": 0.23, "r²SCAN": 0.16}, "growth_of_its_distance_from_the_valence_band_meV_per_GPa": {"HSE06": 3, "DD-r²SCAN": 4, "r²SCAN": 6}, "growth_of_its_distance_from_the_conduction_band_meV_per_GPa": {"HSE06": -21, "DD-r²SCAN": -21, "r²SCAN": -23}}, {"transition": "(-1/-2)", "notes": ["In r²SCAN it lies outside the gap."], "above_the_valence_band_eV": {"HSE06": 0.88, "DD-r²SCAN": 1.02, "r²SCAN": 0.87}, "growth_of_its_distance_from_the_valence_band_meV_per_GPa": {"HSE06": 9, "DD-r²SCAN": 4, "r²SCAN": 0}, "growth_of_its_distance_from_the_conduction_band_meV_per_GPa": {"HSE06": -26, "DD-r²SCAN": -20, "r²SCAN": -17}}], "agreement_of_the_methods": "Each of the defect's volumes and slopes has 3 methods. Of the 23 that aren't close to zero, they differ on the sign of 6 (the biaxial slope for the charge 0 on (0 0 1), the uniaxial slope for the charge 0 on [1 1 0], the uniaxial slope for the charge 0 on [0 1 -1] and the biaxial slope for the charge -2 on (1 0 0), among others), and their range is a median 42% of the largest size. They differ on the order of the charges' volumes.", "series_in_HSE06": {"hydrostatic_pressure": {"volume_change_%": [-1.5, 0.0, 1.5], "pressure_GPa": [1.32, 0.0, -1.23], "band_gap_eV": [1.074, 1.096, 1.118], "charge_0": {"change_in_formation_energy_meV": [26, 0, -28], "mean_distance_from_Fe_to_its_4_nearest_Ge_Å": [2.43, 2.444, 2.458]}, "charge_-1": {"change_in_formation_energy_meV": [32, 0, -33], "mean_distance_from_Fe_to_its_4_nearest_Ge_Å": [2.418, 2.43, 2.443]}, "charge_-2": {"change_in_formation_energy_meV": [null, 0, null], "mean_distance_from_Fe_to_its_4_nearest_Ge_Å": [null, 2.414, null]}, "(0/-1)_above_the_valence_band_eV": [0.199, 0.194, 0.19], "(-1/-2)_above_the_valence_band_eV": [null, 0.882, null]}, "biaxial_strain_on_(0 0 1)_unless_another_is_named": {"strain_%": [-2.0, -1.0, 0.0, 1.0, 2.0], "stress_GPa": [-3.53, -1.71, 0.0, 1.6, 3.09], "volume_change_per_unit_strain": 1.29, "band_gap_eV": [0.855, 0.977, 1.096, 0.923, 0.755], "rise_of_the_valence_top_beyond_its_mean_slope_meV": [99, 47, 0, 88, 174], "what_spin–orbit_coupling_would_add_to_that_rise_meV": [1, 0, 0, -29, -40], "charge_0": {"change_in_formation_energy_meV": [-82, -27, 0, -85, -185], "mean_distance_from_Fe_to_its_4_nearest_Ge_Å": [2.418, 2.43, 2.444, 2.451, 2.463]}, "charge_-1": {"change_in_formation_energy_meV": [-70, -26, 0, -121, -248], "mean_distance_from_Fe_to_its_4_nearest_Ge_Å": [2.409, 2.419, 2.43, 2.441, 2.453]}, "charge_-2": {"change_in_formation_energy_meV": [null, null, 0, null, null], "mean_distance_from_Fe_to_its_4_nearest_Ge_Å": [null, null, 2.414, null, null]}, "(0/-1)_above_the_valence_band_eV": [0.207, 0.195, 0.194, 0.159, 0.131], "(-1/-2)_above_the_valence_band_eV": [null, null, 0.882, null, null]}, "uniaxial_stress_along_[1 1 0]_unless_another_is_named": {"strain_%": [-1.0, 0.0, 1.0], "stress_GPa": [-1.62, 0.0, 1.55], "volume_change_per_unit_strain": 0.62, "band_gap_eV": [0.991, 1.096, 1.006], "rise_of_the_valence_top_beyond_its_mean_slope_meV": [71, 0, 42], "what_spin–orbit_coupling_would_add_to_that_rise_meV": [-24, 0, -8], "charge_0": {"direction": ["[1 -1 0]", null, "[1 1 0]"], "change_in_formation_energy_meV": [-59, 0, -42], "mean_distance_from_Fe_to_its_4_nearest_Ge_Å": [2.435, 2.444, 2.449]}, "charge_-1": {"change_in_formation_energy_meV": [-62, 0, -59], "mean_distance_from_Fe_to_its_4_nearest_Ge_Å": [2.425, 2.43, 2.436]}, "charge_-2": {"change_in_formation_energy_meV": [null, 0, null], "mean_distance_from_Fe_to_its_4_nearest_Ge_Å": [null, 2.414, null]}, "(0/-1)_above_the_valence_band_eV": [0.191, 0.194, 0.178], "(-1/-2)_above_the_valence_band_eV": [null, 0.882, null]}}, "run_times": ["r²SCAN relaxation and search for lower states of the perfect supercell, in the DFT code (256 atoms): 176 s on 32 vCPUs (AMD EPYC).", "r²SCAN relaxation, in the DFT code, 2 runs (256 atoms): 805 to 1,054 s each on 32 vCPUs (AMD EPYC, Intel Xeon).", "HSE06 relaxation and search for lower states of the perfect supercell, in the DFT code (256 atoms): 55 s on one H200.", "HSE06 relaxation, in the DFT code, 2 runs (256 atoms): 2,897 to 3,916 s each on 32 vCPUs (AMD EPYC 9755).", "HSE06 relaxation and search for lower states, in the DFT code, 3 runs (256 atoms): 3,736 to 10,467 s each on 32 vCPUs (AMD EPYC 9755, Intel Xeon).", "HSE06 relaxations and searches for lower states under strain of the perfect supercell, in the DFT code, 6 runs (256 atoms): 92 to 180 s each on one H200.", "HSE06 relaxations and searches for lower states under strain, in the DFT code, 2 runs (256 atoms): 734 to 1,553 s each on one H100.", "HSE06 relaxation and search for lower states, in the DFT code, 2 runs (256 atoms): 173 to 192 s each on one H100.", "HSE06 relaxations and searches for lower states under strain, in the DFT code (256 atoms): 19,233 s on 32 vCPUs (Intel Xeon).", "HSE06 relaxations and searches for lower states under strain, in the DFT code, in which at least one calculation stopped for want of memory (256 atoms): 18,237 s on 32 vCPUs (AMD EPYC).", "DD-r²SCAN relaxation and search for lower states of the perfect supercell, in the DFT code (256 atoms): 102 s on one H200.", "DD-r²SCAN relaxation and search for lower states, in the DFT code, 3 runs (256 atoms): 124 to 300 s each on one H100.", "r²SCAN relaxation and search for lower states, in the DFT code, 3 runs (256 atoms): 692 to 2,228 s each on 32 vCPUs (Intel Xeon)."]}